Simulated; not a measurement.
{"series": "Covers on the 1.70 nm (001) film of TiSi2 (C54)", "what_changes": "the element on its upper face, at 5.1 atoms per nm²", "about": "These values are gathered from the members' own records, and the series may have further members that aren't given here. A pair of members is compared in the methods that have both. The methods disagree on it if two put it in opposite orders, each by more than any stated margin, and it's otherwise too close to tell if one is within that margin. Signs are counted likewise. A percentage is null where the mean size is within the margin. Agreement between methods doesn't show that they're right.", "quantities": [{"quantity": "the change in the ballistic conductance along [1-10], in % of the bare film's", "methods_and_checks": ["Plane-wave DFT in VASP, for perfect, free-standing cuts through the crystal, relaxed in r²SCAN, and scaled to each other method's lattice. The cover has one atom in each repeat of the bare film, or 5.1 per nm². It's perfectly ordered, so it changes the bands but scatters nothing. Its atoms lie 4.8 Å apart, in rows that are 4.1 Å apart and run at 0° to [1-10] and 60° to [100]. Sizes are nominal. The ballistic conductance counts the open channels at 300 K, and isn't a resistivity. It hasn't been checked against measurements."], "members": [{"member": "F", "r²SCAN": -11.0, "PBEsol": -11.0, "RPBE": -13.0}, {"member": "H", "r²SCAN": -8.0, "PBEsol": -7.0, "RPBE": -9.0}, {"member": "N", "note": "It has moments in r²SCAN, unlike the bulk in these runs. r²SCAN tends to overestimate a metal's moments, so they may be too large or spurious. The methods differ by over half on the largest moment, which is part of their spread.", "r²SCAN": -9.0, "PBEsol": -5.0, "RPBE": -6.0}, {"member": "O", "r²SCAN": -7.0, "PBEsol": -6.0, "RPBE": -8.0}], "agreement": {"margin": 3.0, "all methods": {"on_each_member's_sign": {"agree": 4, "disagree": 0}, "on_each_pair's_order": {"agree": 1, "disagree": 0, "too_close_to_tell": 5}}, "PBEsol against r²SCAN": {"on_each_member's_sign": {"agree": 4, "disagree": 0}, "on_each_pair's_order": {"agree": 1, "disagree": 0, "too_close_to_tell": 5}, "mean_difference": 1.5, "mean_absolute_difference_as_percent_of_the_mean_size": 17.1, "mean_absolute_difference_in_changes_between_members_as_percent_of_their_mean_size": null}, "RPBE against r²SCAN": {"on_each_member's_sign": {"agree": 4, "disagree": 0}, "on_each_pair's_order": {"agree": 1, "disagree": 0, "too_close_to_tell": 5}, "mean_difference": -0.25, "mean_absolute_difference_as_percent_of_the_mean_size": 20.0, "mean_absolute_difference_in_changes_between_members_as_percent_of_their_mean_size": null}}}, {"quantity": "the change in the ballistic conductance along [100], in % of the bare film's", "methods_and_checks": ["Plane-wave DFT in VASP, for perfect, free-standing cuts through the crystal, relaxed in r²SCAN, and scaled to each other method's lattice. The cover has one atom in each repeat of the bare film, or 5.1 per nm². It's perfectly ordered, so it changes the bands but scatters nothing. Its atoms lie 4.8 Å apart, in rows that are 4.1 Å apart and run at 0° to [1-10] and 60° to [100]. Sizes are nominal. The ballistic conductance counts the open channels at 300 K, and isn't a resistivity. It hasn't been checked against measurements."], "members": [{"member": "F", "r²SCAN": -12.0, "PBEsol": -11.0, "RPBE": -15.0}, {"member": "H", "r²SCAN": -9.0, "PBEsol": -8.0, "RPBE": -10.0}, {"member": "N", "note": "It has moments in r²SCAN, unlike the bulk in these runs. r²SCAN tends to overestimate a metal's moments, so they may be too large or spurious. The methods differ by over half on the largest moment, which is part of their spread.", "r²SCAN": -13.0, "PBEsol": -6.0, "RPBE": -9.0}, {"member": "O", "r²SCAN": -5.0, "PBEsol": -2.0, "RPBE": -6.0}], "agreement": {"margin": 3.0, "all methods": {"on_each_member's_sign": {"agree": 3, "disagree": 0, "too_close_to_tell": 1}, "on_each_pair's_order": {"agree": 2, "disagree": 0, "too_close_to_tell": 4}}, "PBEsol against r²SCAN": {"on_each_member's_sign": {"agree": 3, "disagree": 0, "too_close_to_tell": 1}, "on_each_pair's_order": {"agree": 3, "disagree": 0, "too_close_to_tell": 3}, "mean_difference": 3.0, "mean_absolute_difference_as_percent_of_the_mean_size": 30.8, "mean_absolute_difference_in_changes_between_members_as_percent_of_their_mean_size": 74.1}, "RPBE against r²SCAN": {"on_each_member's_sign": {"agree": 4, "disagree": 0}, "on_each_pair's_order": {"agree": 2, "disagree": 0, "too_close_to_tell": 4}, "mean_difference": -0.25, "mean_absolute_difference_as_percent_of_the_mean_size": 23.1, "mean_absolute_difference_in_changes_between_members_as_percent_of_their_mean_size": 77.8}}}]}